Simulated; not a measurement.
{"title": "Ordered monolayers of R–SiMe₂(NMe₂) (R = octadecyl) on β-Si₃N₄(0001) with 6.0 OH and 6.0 NH per nm²", "method": "Plane-wave PAW DFT in VASP 6.6.1, at 0 K with no vibrations. rev-vdW-DF2 relaxed the structures, and r²SCAN+rVV10, optB88-vdW and BEEF-vdW are single points on those. The three vdW-DFs use VASP's recommended PAW datasets at 500 eV, and r²SCAN+rVV10 harder ones at 600 eV. The single points have real-space projectors, a dipole correction and on a metal a finer mesh of k-points than the relaxations. Smearing is Gaussian, of 0.15 eV on a metal and otherwise 0.03, and energies are extrapolated to none. At each density, rigid molecules with extended chains were packed from random starts, the learned potential PET-MAD-S with D3 relaxed and varied the best of those, and DFT relaxed the lowest few. The free molecule is the lowest of up to four conformers, with its chain extended.", "known_errors": "This kind of calculation missed our marks against measured monolayers, each of which was compared at its measured density, or else at the one with the lowest energy per molecule. For 33 layers the change of work function was off by 0.5 to 0.6 eV (69 to 87%, by the functional), mostly too negative, which is about as poor as guessing one value. Only 8 of those were measured from a clean face, and there rev-vdW-DF2 was off by 0.4 eV (56%). The tilts of 22 were off by 23° (109%), mostly too large. The thicknesses of 13 were off by 18%, and the densities of 18 by 19%, both mostly too small. The energies are unchecked. A second, harder search of 55 random layers found a packing over 0.1 eV lower for 3 of them, by up to 0.3 eV (16%). It moved their changes of work function, which depend strongly on the packing, by about 0.14 eV (12%) on average, and by up to 1.6 eV. Finer k-points moved 16 layers' energies by at most 0.02 eV (0.3% on average). The layer is a perfect crystal with at most three molecules in its cell, on a flat face. So small a cell can space the heads unevenly, which overstates a layer's crowding. A real layer has disordered chains, domains and pinholes, and may rebuild the face, as thiolates do on Cu, Ag and Au by binding adatoms. The search started from the stated form of the head, with acidic protons free to move, so another form may be lower. No barrier to forming the layer, or to its falling apart, was calculated. The energies leave out the entropy that a gas loses on binding, and any solvent, so they don't by themselves say which density forms. ", "face": {"name": "β-Si₃N₄(0001) with 6.0 OH and 6.0 NH per nm²", "made": "The slab was cut from the bulk crystal, with five atomic planes. Its lowest layers are held at the bulk's places, and their cut bonds are capped with H. Its top was annealed with the learned potential PET-MAD-S 1.6, and r²SCAN+rVV10 then chose among several forms. It keeps the lattice constants of r²SCAN+rVV10, and was relaxed again in each layer's own cell.", "caveat": "The crystal's own narrow channels run straight through the slab, to its held back. Its lowest empty level lies at its back.", "known_error": "The values are for the face as it was prepared, unless a doubt says otherwise."}, "molecule": {"formula": "C₂₂H₄₉NSi", "smiles": "CN(C)[Si](C)(C)CCCCCCCCCCCCCCCCCC", "R": "octadecyl"}, "equation": "O–H* + R–SiMe₂(NMe₂) → O–SiMe₂R* + HNMe₂", "notation": "* marks what is on the face, and a negative energy is downhill from the clean face and the gas. A tilt is from the face's normal, and the thickness runs from the clean face's highest atom to each molecule's highest, both other than H, and is averaged over the cell's molecules. The change of work function is that of the vacuum level over the face, against that under the slab. It leaves out band bending.", "layers": [{"molecules_per_nm²": 2.0, "area_per_molecule_Å²": 50.0, "molecules_in_the_cell": 1, "k_points": "3×3", "energy_per_area_in_rev-vdW-DF2_eV_per_nm²": -4.3, "tilt_of_each_tail_degrees": [68], "thickness_Å": 10.8, "gauche_bonds_within_the_cell's_tails": 0, "each_molecule's_bonds_to_the_face_Å": ["Si–O 1.68"], "packings_relaxed_with_the_potential": 80, "DFT's_other_packings_above_it_eV_per_molecule": [0.01, 0.05]}], "structure_of_one_layer": {"molecules_per_nm²": 2.0, "cell_Å": [[6.579, 3.798, 0.0], [-6.579, 3.798, 0.0], [0.0, 0.0, 54.0]], "atoms_Å": ["Si 1.52 2.21 2.20 held", "H 1.97 1.46 1.00 held", "Si 3.91 4.01 2.20 held", "H 4.33 4.77 1.00 held", "Si 1.15 5.18 2.20 held", "H 0.28 5.16 1.00 held", "N 2.19 3.80 2.20 held", "N -0.20 2.39 2.20 held", "H -0.66 2.73 1.36 held", "N -1.97 6.22 2.20 held", "H -2.03 5.66 1.36 held", "N -4.41 2.78 2.20 held", "H -3.89 3.00 1.36 held", "Si -1.52 5.39 3.65 held", "Si -3.91 3.59 3.65 held", "Si -1.15 2.42 3.65 held", "N -2.19 3.80 3.65 held", "N 0.20 5.20 3.65 held", "N 1.97 1.37 3.65 held", "N 4.41 4.82 3.65 held", "Si 1.51 2.20 5.12", "Si 3.92 4.00 5.11", "Si 1.15 5.19 5.11", "N 2.20 3.80 5.14", "N -0.22 2.40 5.12", "N -1.97 6.21 5.11", "N -4.40 2.79 5.11", "Si -1.51 5.38 6.58", "Si -3.93 3.59 6.59", "Si -1.16 2.41 6.59", "N -2.20 3.80 6.68", "N 0.21 5.20 6.56", "N 1.94 1.38 6.59", "N 4.43 4.78 6.58", "Si 1.53 2.19 8.08", "Si 3.88 4.03 8.06", "Si 1.14 5.15 8.04", "N 2.18 3.79 8.19", "N -0.19 2.42 8.04", "H -0.47 3.20 8.65", "N -2.02 6.23 8.01", "H -2.52 5.59 8.63", "N -4.43 2.71 7.97", "H -3.84 2.88 8.79", "O 2.06 1.37 9.37", "O 4.40 4.87 9.37", "H -1.28 1.46 9.19", "O 0.12 5.09 9.34", "H -0.62 5.74 9.20", "Si -4.46 4.89 11.03", "C -2.81 4.05 11.29", "C -5.86 3.75 11.51", "C -4.57 6.49 12.02", "C -3.23 7.15 12.38", "C -3.39 8.34 13.33", "C -2.07 9.04 13.64", "C -2.22 10.22 14.60", "C -1.01 11.16 14.63", "C -1.20 12.37 15.54", "C -0.06 13.38 15.46", "C -0.22 14.56 16.42", "C 0.90 15.59 16.33", "C 0.73 16.74 17.32", "C 1.85 17.78 17.25", "C 1.68 18.91 18.27", "C 2.77 19.98 18.18", "C 2.61 21.10 19.21", "C 3.69 22.17 19.10", "C 3.55 23.30 20.13", "C 4.63 24.37 20.00", "H -1.96 4.66 10.94", "H -2.76 3.07 10.80", "H -2.65 3.88 12.37", "H -6.84 4.17 11.24", "H -5.85 3.62 12.61", "H -5.77 2.76 11.05", "H -5.12 6.24 12.95", "H -5.22 7.21 11.48", "H -2.56 6.41 12.86", "H -2.72 7.49 11.46", "H -4.10 9.07 12.89", "H -3.86 8.00 14.27", "H -1.35 8.32 14.06", "H -1.63 9.40 12.69", "H -2.42 9.85 15.62", "H -3.12 10.81 14.32", "H -0.11 10.60 14.94", "H -0.80 11.51 13.60", "H -2.15 12.88 15.27", "H -1.32 12.03 16.58", "H 0.03 13.75 14.42", "H 0.90 12.87 15.67", "H -0.28 14.17 17.45", "H -1.20 15.05 16.22", "H 0.94 16.00 15.29", "H 1.87 15.09 16.50", "H -0.25 17.23 17.15", "H 0.68 16.32 18.35", "H 1.89 18.21 16.23", "H 2.82 17.29 17.41", "H 1.66 18.48 19.29", "H 0.69 19.39 18.12", "H 3.76 19.50 18.30", "H 2.76 20.42 17.16", "H 1.62 21.57 19.09", "H 2.63 20.66 20.23", "H 4.69 21.71 19.21", "H 3.68 22.61 18.08", "H 3.57 22.87 21.14", "H 2.55 23.77 20.01", "H 4.51 25.17 20.74", "H 4.61 24.83 19.00", "H 5.64 23.93 20.14"]}, "run_times": ["rev-vdW-DF2 relaxation of a molecule in VASP, with the learned potential PET-MAD-S choosing the steps, 4 runs (73 atoms): 922 to 1,133 s each on 32 vCPUs (AMD EPYC, Intel Xeon).", "single points of a molecule in VASP, in rev-vdW-DF2, optB88-vdW, BEEF-vdW (73 atoms): 814 s on 32 vCPUs (AMD EPYC).", "single points of a molecule in VASP, in r²SCAN+rVV10 (73 atoms): 543 s on 32 vCPUs (AMD EPYC).", "rev-vdW-DF2 relaxation of a molecule in VASP, with the learned potential PET-MAD-S choosing the steps (10 atoms): 458 s on 8 vCPUs (AMD EPYC).", "single points of a molecule in VASP, in rev-vdW-DF2, optB88-vdW, BEEF-vdW (10 atoms): 708 s on 8 vCPUs (AMD EPYC).", "single points of a molecule in VASP, in r²SCAN+rVV10 (10 atoms): 599 s on 8 vCPUs (AMD EPYC).", "search over packings with the learned potential PET-MAD-S and D3 (113 atoms): 532 s on 16 vCPUs (AMD EPYC).", "rev-vdW-DF2 relaxation in VASP, with the learned potential PET-MAD-S choosing the steps, 3 runs (113 atoms): 663 to 895 s each on 32 vCPUs (AMD EPYC).", "rev-vdW-DF2 relaxation in VASP, with the learned potential PET-MAD-S choosing the steps, 2 runs (50 atoms): 607 to 815 s each on 16 vCPUs (AMD EPYC).", "single points in VASP, in rev-vdW-DF2, optB88-vdW, BEEF-vdW (113 atoms): 593 s on 32 vCPUs (AMD EPYC).", "single points in VASP, in r²SCAN+rVV10, 2 runs (50 to 113 atoms): 615 to 1,022 s each on 32 vCPUs (AMD EPYC).", "single points in VASP, in rev-vdW-DF2, with spin (113 atoms): 791 s on 32 vCPUs (AMD EPYC).", "single points in VASP, in rev-vdW-DF2, optB88-vdW, BEEF-vdW (50 atoms): 1,412 s on 16 vCPUs (AMD EPYC)."]}